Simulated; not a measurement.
{"formula": "FrAuTl2", "space_group": "Cmcm", "property": "orbital make-up of the electronic states", "method": {"name": "r²SCAN, with Löwdin's projections of the states", "program": "our DFT code", "known_error": "In our tests on 61 crystals, our DFT code and VASP agreed within 0.05 eV on a centre and 1 point on a share nine times in ten, but another choice of orbitals often changes a share by 10 to 60% of itself, and typically moves a centre by 0.1 eV, or by 0.3 for an early metal's d and 0.7 for a metal's p."}, "notes": ["Our DFT code projects the states on free atoms' orbitals, made orthogonal by Löwdin's method, and our own script averages over energy, so counts and shares are approximate.", "A shell's centre is the mean energy of the middle 80% of its filled states, over all its element's atoms, and its marks are the means around their 10% and 90% points. Its count includes its share of the bonds, so a formally empty shell has one too.", "Energies are from the Fermi level, and states are counted down to −12 eV, or −17 for Tl 6s and Tl 6p. A shell may have gaps between its marks, so its centre is a mean and needn't be a level. Weight in a distant band can pull a mark far out, and the centre too.", "Densities of states are of both spins, and are converged to about 5%, except beside narrow peaks and in dips. Those at the Fermi level are averaged over about 0.1 eV, so beside a steep edge they take in its tail.", "The empty d shell of Fr isn't projected on, though those of Ca, Sr and Ba are. So the other atoms' figures take in part of that weight, and can read up to about a fifth higher than they would beside one of those three.", "The rest of the states lies in shells that aren't named, such as most elements' outer s, or in no orbital, as between the atoms. Most metals' empty p shells aren't projected on, so their neighbours' counts and shares take in part of that weight.", "These states are calculated without spin–orbit coupling, which would split Au 5d and Tl 6p.", "The remaining notes are on the crystal's structure and ground state.", "Nearly all the compounds of Fr from which the hull is built are copies of like elements' compounds, so a missing competing phase is likelier than usual."], "values": {"filled_shells": {"Au 5d": {"electrons_per_atom": 9.7, "centre_eV": -4.24, "lower_mark_eV": -5.1, "upper_mark_eV": -3.5}, "Tl 6s": {"electrons_per_atom": 1.7, "centre_eV": -6.05, "lower_mark_eV": -8.5, "upper_mark_eV": -2.4}, "Tl 6p": {"electrons_per_atom": 1.8, "centre_eV": -2.51, "lower_mark_eV": -7.9, "upper_mark_eV": -0.2}}, "states_at_the_fermi_level_per_eV_per_atom": 0.67, "mean_states_per_eV_per_atom_in_ranges_from_the_fermi_level": {"−1.5 to 0 eV": 0.39, "−0.3 to 0 eV": 0.7, "0 to 0.3 eV": 0.63, "0 to 1.5 eV": 0.44}, "shares_at_the_fermi_level_percent": {"Tl 6p": 79, "Tl 6s": 6, "Au 5d": 4, "the rest": 12}, "states_at_the_fermi_level_per_eV_per_atom_of_its_element": {"Au 5d": 0.11, "Tl 6s": 0.077, "Tl 6p": 1.05}}, "structure": {"cell": {"a": 4.597, "b": 14.249, "c": 8.687}, "sites": [["Fr", "4c", 0, 0.0375, 0.25], ["Au", "4c", 0, 0.7638, 0.25], ["Tl", "8f", 0, 0.3284, 0.0571]], "relaxed_in": "r²SCAN", "starting_structure": "a guess, made by putting other elements into another crystal's structure, with its cell estimated from like compounds, by learned potentials and a fit to DFT's volumes"}, "ground_state": {"method": "r²SCAN", "program": "our DFT code", "energy_above_hull_meV_per_atom": 2, "magnetic_order": "none"}, "notes_on_the_results": {"notes": ["Within 1.5 eV of the Fermi level the density of states, per eV and atom and averaged over about 0.1 eV, is highest (0.71) at −0.10 eV. It stays above half of that from −0.78 to +0.53 eV. Within 1.5 eV of the Fermi level it is lowest (0.14) at the lower end of that range."]}, "run_times": {"this_property": ["Our DFT code, r²SCAN single point with density of states (8 atoms, 256 k-points, 1,800-point k-mesh for the density of states): 46 s on 16 vCPUs (Intel Xeon)."]}}